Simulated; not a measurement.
{"series": "Adsorption of Si(nPr)(OMe)3 on metals with adsorbed O", "what_changes": "the metal, with its usual cover of O", "about": "These values are gathered from the members' own records, and the series may have further members that aren't given here. A pair of members is compared in the methods that have both. The methods disagree on it if two put it in opposite orders, each by more than any stated margin, and it's otherwise too close to tell if one is within that margin. Signs are counted likewise. A percentage is null where the mean size is within the margin. Agreement between methods doesn't show that they're right.", "quantities": [{"quantity": "adsorption energy, in eV", "methods_and_checks": ["Plane-wave PAW DFT, with one adsorbate in a periodic slab's cell. A learned potential proposed the poses, r²SCAN+rVV10 relaxed the best, and the other functionals took its lowest structure, which they relaxed again on metals and left as it was elsewhere, so another form may be lower in them. Each value is for the lowest structure found in which the adsorbate stays whole, counted from the clean slab and the free adsorbate, and is negative for binding. A member that reacted in every start, or in effect in its lowest structure, is missing. Reactions weren't searched for and no barrier was calculated, so a member with no remark on a lower product may be only metastable too. Members can also differ in their cell, as each one's coverage shows, and unlike surfaces in their slab's thickness and in how fully they're ended."], "members": [{"member": "Mo(110), with half a layer of O in threefold hollows (2×1)", "note": "0.6 per nm²; O bonded to the surface's Mo at 2.42 Å; its class is unchecked against measurements", "r²SCAN+rVV10": -1.79, "rev-vdW-DF2": -1.48, "vdW-DF2": -1.21}, {"member": "Ru(0001), with a quarter layer of O in hcp hollows (2×2)", "note": "0.6 per nm²; O bonded to the surface's Ru at 2.33 Å; its class is unchecked against measurements", "r²SCAN+rVV10": -1.67, "rev-vdW-DF2": -1.3, "vdW-DF2": -1.02}, {"member": "W(110), with half a layer of O in threefold hollows (2×1)", "note": "0.6 per nm²; O bonded to the surface's W at 2.39 Å; its class is unchecked against measurements", "r²SCAN+rVV10": -1.64, "rev-vdW-DF2": -1.34, "vdW-DF2": -1.07}], "agreement": {"margin": 0.05, "all methods": {"on_each_member's_sign": {"agree": 3, "disagree": 0}, "on_each_pair's_order": {"agree": 2, "disagree": 0, "too_close_to_tell": 1}}, "rev-vdW-DF2 against r²SCAN+rVV10": {"on_each_member's_sign": {"agree": 3, "disagree": 0}, "on_each_pair's_order": {"agree": 2, "disagree": 0, "too_close_to_tell": 1}, "mean_difference": 0.327, "mean_absolute_difference_as_percent_of_the_mean_size": 19.2, "mean_absolute_difference_in_changes_between_members_as_percent_of_their_mean_size": 46.7}, "vdW-DF2 against r²SCAN+rVV10": {"on_each_member's_sign": {"agree": 3, "disagree": 0}, "on_each_pair's_order": {"agree": 2, "disagree": 0, "too_close_to_tell": 1}, "mean_difference": 0.6, "mean_absolute_difference_as_percent_of_the_mean_size": 35.3, "mean_absolute_difference_in_changes_between_members_as_percent_of_their_mean_size": 53.3}}}]}